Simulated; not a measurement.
{"formula": "AgPtF5", "space_group": "C2/c", "property": "effective masses", "method": {"name": "r²SCAN without spin–orbit coupling or phonons, as the bare bands' conductivity masses, averaged over each edge's carriers at 300 K", "program": "The DFT code and BoltzTraP2 26.3.1"}, "notes": ["A carrier's mass is the harmonic mean over directions.", "The distance to the next band is the least at one k-point, among the states within 0.1 eV of the edge.", "Spin–orbit coupling on its heavy atoms can change the masses markedly.", "Coordinates of k are in the reciprocal axes of the conventional cell.", "The remaining notes are on the crystal's structure and ground state.", "r²SCAN puts Cu's and Ag's filled d levels too high, so such a compound's gap is typically 1 to 2 eV too narrow, and can close."], "caution": "Some of these results are doubtful; see the notes after them.", "structure": {"cell": {"a": 8.713, "b": 9.872, "c": 6.387, "beta": 126.97}, "sites": [["Ag", "4e", 0, 0.1294, 0.25], ["Pt", "4c", 0.25, 0.25, 0], ["F", "4e", 0, 0.66, 0.25], ["F", "8f", 0.1381, 0.0827, 0.0117], ["F", "8f", 0.2436, 0.3028, 0.2881]], "relaxed_in": "r²SCAN", "starting_structure": "a guess, made by putting other elements into another crystal's structure, and relaxing or resizing it with learned potentials"}, "values": {"electron_mass_mₑ": 2.8, "electron_masses_by_direction_mₑ": {"at 9° from the normal to the bc plane": 1.0, "along b": 20, "at 9° from c": 46}, "electron_density_of_states_mass_mₑ": 6.2, "effective_density_of_conduction_states_at_300_K_per_cm3": 3.9e+20, "conduction_bottom_at": "Γ", "distance_to_the_next_conduction_band_eV": 1.52, "hole_mass_mₑ": 5.3, "hole_masses_by_direction_mₑ": {"at 19° from c": 2.9, "along b": 6.6, "at 19° from the normal to the bc plane": 14}, "hole_density_of_states_mass_mₑ": 7.6, "effective_density_of_valence_states_at_300_K_per_cm3": 5.3e+20, "valence_top_at": "near k = (0.21, 0, 0.19)", "distance_to_the_next_valence_band_eV": 0.06}, "ground_state": {"method": "r²SCAN", "program": "dft", "energy_above_hull_meV_per_atom": 0, "magnetic_order": "none"}, "notes_on_the_results": {"notes": ["The gap of these bands, 0.48 eV, is well under HSE06's with spin–orbit coupling, 1.82, so their edges may be other states than the real ones, or have other shapes."], "on_the_method": {"known_error": "We have no test on bands as narrow as its holes', whose masses depend strongly on the functional, and whose real carriers often hop as small polarons."}}, "run_times": {"this_property": ["r²SCAN single point with band energies, 5 runs (14 atoms, 5×5×5 k-mesh): from 10 s (bands at 76 k-points) to 27 s (bands at 320 k-points) on 16 vCPUs (AMD EPYC), summing to 85 s.", "BoltzTraP2, band interpolation and Boltzmann transport (14 atoms, 6 bands, 588 irreducible k-points): 9 s on 4 vCPUs (AMD EPYC).", "Together these used 23 vCPU-minutes."]}}